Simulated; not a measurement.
{"material": "P6₃cm YInO₃(11-20) on P-3m1 PtS₂(0001)", "family": "junctions of semiconductors and insulators", "design": {"substrate": "PtS2", "film": "YInO3", "fit": 1}, "method": "One abrupt interface between two stoichiometric slabs in vacuum, at 0 K, with the film strained to the substrate. Indices are on the axes of each space group's standard setting. Each crystal was relaxed beforehand in r²SCAN+rVV10 in VASP. The learned potential PET-MAD ranked its faces and endings, and with D3 chose the arrangement, and but for magnetic metals and some other magnets set the film's thinning and inner displacements and each slab's far face, which DFT holds as they are. r²SCAN+rVV10 in our DFT code (PAW, 480 eV, dipole correction) relaxed up to 6 Å on each side of the interface, and the same atoms of each slab alone, for up to three pairs of endings. The values are those of the pair with the highest work of separation less the cost of its two cuts, which is the potential's less what the bare slabs gain in DFT. Band edges are those of the unstrained bulk crystals in HSE06, plus any spin–orbit shift from r²SCAN in VASP, lined up by the atoms' potentials in each slab's middle, and followed to the interface along any field there.", "check_against_measurements": {"summary": "The valence offsets were compared with published measurements on 103 pairs, whatever face was measured, and the conduction offsets on 40, many of them derived from measured gaps. They were 0.91 and 0.93 eV off (root mean square). Half of the valence offsets were within 0.38 eV, but 19 missed by over 1 eV, and the worst by 3.9 eV. Sorted afterwards, those with a face that is said to be made neutral by a partly filled plane, or with a warning of a field, did no better than predicting no change, and those with a gap of over 6 eV were about 1.2 eV off. The work and the dipole are unchecked. About a fifth of the library was added after this comparison: most of its magnets, ordered alloys and semimetals, every crystal of over 24 atoms, and those with Pr, Nd or a noble gas.", "properties": {"valence offset": {"bar": "missed, with a mean error in a change of 0.92 eV, against a bar of 0.35 and 1.76 for predicting no change", "least_change_taken_as_resolved": "0.95 eV"}, "conduction offset": {"bar": "missed, with a mean error in a change of 0.70 eV, against a bar of 0.35 and 1.42 for predicting no change", "least_change_taken_as_resolved": "0.95 eV"}}}, "warnings": ["Only those faces of YInO₃ that have small cells were tried, so it may have one of lower energy.", "Nothing tests how far the two crystals would react in time, or whether this interface could be grown. Other faces, endings or oxygen contents can give very different values."], "substrate": {"formula": "PtS2", "space_group": "P-3m1", "lattice_lengths_A": [3.556, 3.556, 5.094], "face": "(0001)", "cells_in_the_ending": 1, "outer_planes_before_relaxing": "S, Pt at 1.2 Å, S at 2.5 Å", "on_the_relaxed_bare_face": "each element's outermost atom lies at a depth of 0.0 Å for S and 1.2 Å for Pt", "hse06_gap_eV": 1.2, "r2scan_rvv10_gap_without_spin_orbit_coupling_eV": 0.73, "spin_orbit_coupling_included": true, "bare_ionisation_energy_eV": 5.98, "bare_electron_affinity_eV": 4.78}, "film": {"formula": "YInO3", "space_group": "P6_3cm", "lattice_lengths_A": [6.275, 6.275, 12.263], "face": "(11-20)", "cells_in_the_ending": 1, "outer_planes_before_relaxing": "In₃O₅, O at 0.4 Å, Y₆O₆ at 1.2 Å, In₃O₅ at 2.2 Å", "on_the_relaxed_bare_face": "each element's outermost atom lies at a depth of 0.0 Å for O, 0.2 Å for In and 1.2 Å for Y", "note": "The lattice lengths are the unstrained crystal's, and the bare levels the strained film's.", "hse06_gap_eV": 3.57, "r2scan_rvv10_gap_without_spin_orbit_coupling_eV": 2.59, "spin_orbit_coupling_included": true, "bare_ionisation_energy_eV": 6.89, "bare_electron_affinity_eV": 3.31}, "fit": "1 cell of YInO₃(11-20) on 12 of PtS₂(0001), with [1-100] along [1-210], in 131.4 Å² and 360 atoms; the film is strained by +0.5% and −1.8% in the plane and +0.8% along its normal", "values": {"valence_offset_eV": -0.6, "conduction_offset_eV": 1.78, "work_of_separation_J_per_m2": 0.45, "shortest_distance_across_A": 2.64, "interface_dipole_eV": 0.31, "alignment": "straddling (type I), with the lower conduction edge in PtS₂ and the higher valence edge in PtS₂"}, "standard_errors": {}, "definitions": {"valence_offset_eV": "The film's valence edge less the substrate's.", "conduction_offset_eV": "The film's conduction edge less the substrate's.", "work_of_separation_J_per_m2": "The energy to part the interface into two relaxed slabs, with the film still strained.", "shortest_distance_across_A": "The shortest distance between an atom of the substrate and one of the film.", "interface_dipole_eV": "How far joining raises the film's levels against the substrate's, from where a common vacuum level puts them."}, "search": ["the learned potential PET-MAD, with D3's dispersion, relaxed 32 placings, and has a work of separation of 0.52 J/m² for this one", "PtS₂ ends, before relaxing and in one cell of its face, in S, Pt at 1.2 Å, S at 2.5 Å", "YInO₃ ends, before relaxing and in one cell of its face, in In₃O₅, O at 0.4 Å, Y₆O₆ at 1.2 Å, In₃O₅ at 2.2 Å"], "other_endings": [], "bonding": "shortest distance across 2.64 Å (In–S, the film's atom first); contacts within 1.17 times their covalent radii and 0.7 Å of both atoms' shortest: In–S 2.3 per nm² at 2.64–2.65 Å", "structure": {"cell_A": [[-5.334, -9.239, 0.0], [10.668, -6.159, 0.0], [0.0, 0.0, 57.6]], "symbols": "S Pt S S Pt S S Pt S S Pt S S Pt S S Pt S S Pt S S Pt S S Pt S S Pt S S Pt S S Pt S S Pt S S Pt S S Pt S S Pt S S Pt S S Pt S S Pt S S Pt S S Pt S S Pt S S Pt S S Pt S S Pt S S Pt S S Pt S S Pt S S Pt S S Pt S S Pt S S Pt S S Pt S S Pt S S Pt S S Pt S S Pt S S Pt S S Pt S S Pt S S Pt S S Pt S S Pt S S Pt S S Pt S S Pt S S Pt S S Pt S S Pt S S Pt S S Pt S S Pt S S Pt S S Pt S S Pt S S Pt S S Pt S S Pt S S Pt S S Pt S O O O In In In O O O Y Y Y Y Y Y O O O O O O O O O In In In O O O O O O In In In O O O Y Y Y Y Y Y O O O O O O O O O In In In O O O O O O In In In O O O Y Y Y Y Y Y O O O O O O O O O In In In O O O O O O In In In O O O Y Y Y Y Y Y O O O O O O O O O In In In O O O O O O In In In O O O Y Y Y Y Y Y O O O O O O O O O In In In O O O O O O In In In O O O Y Y Y Y Y Y O O O O O O O O O In In In O O O", "substrate_atoms": 180, "positions_from_the_learned_potential_A": [[-0.0, -8.22, 7.17], [-1.78, -9.25, 8.4], [-1.78, -7.19, 9.61], [0.0, -8.21, 12.25], [-1.78, -9.24, 13.47], [-1.78, -7.19, 14.7], [0.0, -8.21, 17.34], [-1.78, -9.24, 18.57], [-1.78, -7.19, 19.79], [0.0, -8.21, 22.44], [-1.78, -9.24, 23.66], [-1.78, -7.19, 24.89], [0.02, -8.23, 27.56], [-1.76, -9.25, 28.76], [-1.8, -7.17, 29.89], [-1.78, -5.14, 7.17], [-3.56, -6.17, 8.4], [7.11, -10.27, 9.61], [-1.78, -5.13, 12.25], [7.11, -12.32, 13.47], [7.11, -10.27, 14.7], [-1.78, -5.13, 17.34], [7.11, -12.32, 18.57], [7.11, -10.27, 19.79], [-1.78, -5.13, 22.44], [7.11, -12.32, 23.66], [7.11, -10.27, 24.89], [-1.78, -5.13, 27.52], [7.08, -12.3, 28.73], [7.1, -10.27, 29.99], [5.33, -11.3, 7.17], [3.55, -12.33, 8.4], [3.55, -10.27, 9.61], [5.33, -11.29, 12.25], [3.56, -12.32, 13.47], [3.56, -10.27, 14.7], [5.33, -11.29, 17.34], [3.56, -12.32, 18.57], [3.56, -10.27, 19.79], [5.33, -11.29, 22.44], [3.56, -12.32, 23.66], [3.56, -10.27, 24.89], [5.31, -11.28, 27.55], [3.55, -12.31, 28.78], [3.56, -10.27, 30.04], [3.55, -8.22, 7.17], [1.77, -9.25, 8.4], [1.77, -7.19, 9.61], [3.56, -8.21, 12.25], [1.78, -9.24, 13.47], [1.78, -7.19, 14.7], [3.56, -8.21, 17.34], [1.78, -9.24, 18.57], [1.78, -7.19, 19.79], [3.56, -8.21, 22.44], [1.78, -9.24, 23.66], [1.78, -7.19, 24.89], [3.55, -8.22, 27.57], [1.79, -9.25, 28.81], [1.8, -7.19, 30.02], [1.77, -5.14, 7.17], [-0.0, -6.17, 8.4], [-0.0, -4.11, 9.61], [1.78, -5.13, 12.25], [0.0, -6.16, 13.47], [0.0, -4.11, 14.7], [1.78, -5.13, 17.34], [0.0, -6.16, 18.57], [0.0, -4.11, 19.79], [1.78, -5.13, 22.44], [0.0, -6.16, 23.66], [0.0, -4.11, 24.89], [1.8, -5.15, 27.55], [0.03, -6.17, 28.76], [-0.01, -4.1, 29.9], [-0.0, -2.06, 7.17], [-1.78, -3.09, 8.4], [8.89, -7.19, 9.61], [0.0, -2.05, 12.25], [-1.78, -3.08, 13.47], [8.89, -7.19, 14.7], [0.0, -2.05, 17.34], [-1.78, -3.08, 18.57], [8.89, -7.19, 19.79], [0.0, -2.05, 22.44], [-1.78, -3.08, 23.66], [8.89, -7.19, 24.89], [-0.0, -2.06, 27.52], [8.87, -9.23, 28.75], [8.89, -7.18, 29.99], [7.11, -8.22, 7.17], [5.33, -9.25, 8.4], [5.33, -7.19, 9.61], [7.11, -8.21, 12.25], [5.33, -9.24, 13.47], [5.33, -7.19, 14.7], [7.11, -8.21, 17.34], [5.33, -9.24, 18.57], [5.33, -7.19, 19.79], [7.11, -8.21, 22.44], [5.33, -9.24, 23.66], [5.33, -7.19, 24.89], [7.1, -8.2, 27.56], [5.32, -9.24, 28.78], [5.34, -7.19, 30.03], [5.33, -5.14, 7.17], [3.55, -6.17, 8.4], [3.55, -4.11, 9.61], [5.33, -5.13, 12.25], [3.56, -6.16, 13.47], [3.56, -4.11, 14.7], [5.33, -5.13, 17.34], [3.56, -6.16, 18.57], [3.56, -4.11, 19.79], [5.33, -5.13, 22.44], [3.56, -6.16, 23.66], [3.56, -4.11, 24.89], [5.34, -5.12, 27.57], [3.57, -6.17, 28.79], [3.58, -4.13, 30.02], [3.55, -2.06, 7.17], [1.77, -3.09, 8.4], [1.77, -1.03, 9.61], [-1.78, -11.29, 12.25], [1.78, -3.08, 13.47], [1.78, -1.03, 14.7], [-1.78, -11.29, 17.34], [1.78, -3.08, 18.57], [1.78, -1.03, 19.79], [-1.78, -11.29, 22.44], [1.78, -3.08, 23.66], [1.78, -1.03, 24.89], [-1.75, -11.3, 27.56], [1.8, -3.1, 28.76], [1.75, -1.02, 29.89], [-3.56, -8.22, 7.17], [-0.0, -0.01, 8.4], [5.33, -13.35, 9.61], [-3.56, -8.21, 12.25], [0.0, 0.0, 13.47], [5.33, -13.35, 14.7], [-3.56, -8.21, 17.34], [0.0, 0.0, 18.57], [5.33, -13.35, 19.79], [-3.56, -8.21, 22.44], [0.0, 0.0, 23.66], [5.33, -13.35, 24.89], [-3.55, -8.21, 27.51], [5.31, -15.38, 28.73], [5.32, -13.34, 29.98], [8.89, -5.14, 7.17], [7.11, -6.17, 8.4], [7.11, -4.11, 9.61], [3.56, -14.37, 12.25], [7.11, -6.16, 13.47], [7.11, -4.11, 14.7], [3.56, -14.37, 17.34], [7.11, -6.16, 18.57], [7.11, -4.11, 19.79], [3.56, -14.37, 22.44], [7.11, -6.16, 23.66], [7.11, -4.11, 24.89], [3.54, -14.36, 27.54], [7.11, -6.15, 28.78], [1.79, -13.35, 30.04], [1.77, -11.3, 7.17], [5.33, -3.09, 8.4], [-0.0, -10.27, 9.61], [1.78, -11.29, 12.25], [5.33, -3.08, 13.47], [0.0, -10.27, 14.7], [1.78, -11.29, 17.34], [5.33, -3.08, 18.57], [0.0, -10.27, 19.79], [1.78, -11.29, 22.44], [5.33, -3.08, 23.66], [0.0, -10.27, 24.89], [1.77, -11.29, 27.57], [0.01, -12.33, 28.81], [0.01, -10.27, 30.04], [0.93, -10.8, 50.43], [6.02, -9.79, 50.28], [7.93, -6.49, 50.28], [2.68, -11.81, 50.17], [4.34, -8.67, 50.17], [6.12, -5.59, 50.17], [2.65, -7.56, 50.25], [4.31, -4.68, 50.25], [4.41, -12.82, 50.13], [7.57, -8.49, 49.09], [2.41, -5.5, 49.18], [9.85, -5.73, 49.15], [1.1, -8.89, 49.14], [6.32, -11.83, 49.15], [-0.65, -11.91, 49.14], [0.42, -4.36, 49.24], [5.53, -7.3, 49.08], [1.23, -0.73, 49.28], [3.2, -10.07, 49.08], [-2.32, -6.87, 49.28], [1.43, -13.14, 49.09], [-0.91, -9.74, 48.43], [9.52, -7.81, 48.27], [7.96, -10.51, 48.27], [0.83, -2.53, 48.33], [-0.96, -5.62, 48.33], [-2.77, -8.67, 48.34], [2.79, -3.4, 48.14], [0.78, -6.88, 48.14], [6.03, -13.75, 47.99], [3.41, -6.08, 47.29], [8.77, -5.29, 47.2], [5.4, -11.12, 47.2], [5.23, -7.13, 47.03], [7.06, -4.09, 47.05], [3.51, -10.24, 47.04], [-0.01, -12.11, 47.02], [1.59, -9.34, 47.01], [7.03, -8.18, 46.9], [5.06, -13.2, 46.07], [-0.34, -10.07, 46.08], [7.26, -10.36, 46.07], [3.62, -4.13, 46.07], [9.04, -7.29, 46.08], [1.83, -7.23, 46.07], [-2.41, -8.87, 46.16], [2.97, -11.99, 46.03], [-1.23, -5.46, 46.15], [5.82, -5.41, 46.03], [0.55, -2.38, 46.15], [4.03, -8.5, 46.02], [1.73, -5.11, 45.2], [6.92, -12.4, 45.1], [5.29, -15.22, 45.1], [-1.85, -7.15, 45.02], [1.71, -0.99, 45.03], [-0.07, -4.07, 45.02], [0.04, -8.05, 44.92], [3.44, -2.16, 44.92], [8.77, -9.19, 44.84], [0.77, -10.73, 44.16], [6.1, -9.85, 44.07], [8.04, -6.51, 44.07], [2.6, -11.77, 43.97], [4.37, -8.69, 43.97], [6.15, -5.61, 43.97], [2.62, -7.52, 43.89], [4.25, -4.7, 43.89], [4.4, -12.8, 43.79], [7.71, -8.56, 42.92], [2.37, -5.48, 42.92], [9.87, -5.72, 42.92], [0.98, -8.79, 42.91], [6.31, -11.88, 42.92], [4.54, -2.63, 42.91], [0.28, -4.26, 42.94], [5.61, -7.34, 42.89], [1.41, -0.82, 42.94], [3.18, -10.06, 42.89], [-2.15, -6.98, 42.94], [6.74, -3.9, 42.89], [-0.93, -9.73, 42.04], [9.58, -7.78, 41.94], [7.95, -10.6, 41.94], [0.82, -2.53, 41.86], [-0.96, -5.61, 41.86], [-2.74, -8.69, 41.86], [2.7, -3.43, 41.76], [0.77, -6.78, 41.76], [6.1, -13.81, 41.67], [3.44, -6.11, 40.99], [8.77, -5.24, 40.91], [5.37, -11.13, 40.91], [5.26, -7.15, 40.81], [7.04, -4.07, 40.81], [3.49, -10.23, 40.81], [-0.05, -12.14, 40.73], [1.58, -9.32, 40.73], [7.07, -8.19, 40.63], [5.04, -13.18, 39.75], [-0.29, -10.1, 39.75], [7.2, -10.33, 39.76], [3.65, -4.17, 39.75], [8.98, -7.26, 39.76], [1.87, -7.25, 39.75], [-2.39, -8.88, 39.78], [2.94, -11.96, 39.73], [-1.26, -5.44, 39.78], [5.85, -5.44, 39.73], [0.51, -2.36, 39.78], [4.07, -8.52, 39.73], [1.73, -5.11, 38.88], [6.92, -12.4, 38.78], [5.29, -15.22, 38.78], [-1.85, -7.15, 38.69], [1.71, -0.99, 38.7], [-0.07, -4.07, 38.7], [0.04, -8.05, 38.6], [3.44, -2.16, 38.6], [8.77, -9.19, 38.51], [0.77, -10.73, 37.83], [6.1, -9.85, 37.74], [8.04, -6.51, 37.75], [2.6, -11.77, 37.65], [4.37, -8.69, 37.64], [6.15, -5.61, 37.65], [2.63, -7.52, 37.6], [4.27, -4.68, 37.61], [4.4, -12.81, 37.51], [7.66, -8.53, 36.58], [2.41, -5.5, 36.6], [9.83, -5.69, 36.59], [1.04, -8.83, 36.58], [6.28, -11.83, 36.59], [4.6, -2.66, 36.58], [0.3, -4.29, 36.64], [5.58, -7.33, 36.53], [1.38, -0.8, 36.64], [3.21, -10.07, 36.53], [-2.17, -6.96, 36.64], [6.76, -3.91, 36.53], [-0.96, -9.71, 35.75], [9.6, -7.8, 35.66], [8.0, -10.58, 35.66], [0.86, -2.54, 35.62], [-0.93, -5.64, 35.62], [-2.77, -8.67, 35.62], [2.74, -3.44, 35.48], [0.79, -6.82, 35.48], [6.08, -13.77, 35.39], [3.4, -6.08, 34.72], [8.75, -5.32, 34.58], [5.43, -11.08, 34.58], [5.24, -7.13, 34.31], [7.05, -4.08, 34.32], [3.49, -10.23, 34.32], [-0.02, -12.06, 34.42], [1.54, -9.36, 34.42], [7.07, -8.19, 34.29], [5.06, -13.19, 33.48], [-0.4, -10.04, 33.55], [7.33, -10.37, 33.53], [3.68, -4.15, 33.5], [9.09, -7.33, 33.54], [1.87, -7.28, 33.5], [-2.46, -8.85, 33.57], [3.08, -12.05, 33.38], [-1.22, -5.45, 33.57], [5.7, -5.34, 33.35], [0.55, -2.38, 33.57], [3.92, -8.43, 33.35], [1.77, -5.13, 32.63], [6.96, -12.37, 32.54], [5.3, -15.24, 32.54], [-1.87, -7.13, 32.5], [1.68, -0.98, 32.51], [0.02, -4.12, 32.52], [-0.02, -8.04, 32.48], [3.39, -2.13, 32.47], [8.88, -9.24, 32.37]], "relaxed_positions_A": [[-0.0, -8.22, 7.17], [-1.78, -9.25, 8.4], [-1.78, -7.19, 9.61], [0.0, -8.21, 12.25], [-1.78, -9.24, 13.47], [-1.78, -7.19, 14.7], [0.0, -8.21, 17.34], [-1.78, -9.24, 18.57], [-1.78, -7.19, 19.79], [0.0, -8.21, 22.44], [-1.78, -9.24, 23.66], [-1.78, -7.19, 24.89], [0.02, -8.23, 27.55], [-1.77, -9.25, 28.74], [-1.8, -7.17, 29.89], [-1.78, -5.14, 7.17], [-3.56, -6.17, 8.4], [7.11, -10.27, 9.61], [-1.78, -5.13, 12.25], [7.11, -12.32, 13.47], [7.11, -10.27, 14.7], [-1.78, -5.13, 17.34], [7.11, -12.32, 18.57], [7.11, -10.27, 19.79], [-1.78, -5.13, 22.44], [7.11, -12.32, 23.66], [7.11, -10.27, 24.89], [-1.79, -5.12, 27.5], [7.08, -12.3, 28.72], [7.11, -10.27, 29.99], [5.33, -11.3, 7.17], [3.55, -12.33, 8.4], [3.55, -10.27, 9.61], [5.33, -11.29, 12.25], [3.56, -12.32, 13.47], [3.56, -10.27, 14.7], [5.33, -11.29, 17.34], [3.56, -12.32, 18.57], [3.56, -10.27, 19.79], [5.33, -11.29, 22.44], [3.56, -12.32, 23.66], [3.56, -10.27, 24.89], [5.3, -11.27, 27.54], [3.54, -12.31, 28.78], [3.55, -10.27, 30.04], [3.55, -8.22, 7.17], [1.77, -9.25, 8.4], [1.77, -7.19, 9.61], [3.56, -8.21, 12.25], [1.78, -9.24, 13.47], [1.78, -7.19, 14.7], [3.56, -8.21, 17.34], [1.78, -9.24, 18.57], [1.78, -7.19, 19.79], [3.56, -8.21, 22.44], [1.78, -9.24, 23.66], [1.78, -7.19, 24.89], [3.55, -8.22, 27.56], [1.78, -9.24, 28.79], [1.79, -7.19, 30.03], [1.77, -5.14, 7.17], [-0.0, -6.17, 8.4], [-0.0, -4.11, 9.61], [1.78, -5.13, 12.25], [0.0, -6.16, 13.47], [0.0, -4.11, 14.7], [1.78, -5.13, 17.34], [0.0, -6.16, 18.57], [0.0, -4.11, 19.79], [1.78, -5.13, 22.44], [0.0, -6.16, 23.66], [0.0, -4.11, 24.89], [1.8, -5.15, 27.54], [0.02, -6.17, 28.74], [-0.01, -4.1, 29.9], [-0.0, -2.06, 7.17], [-1.78, -3.09, 8.4], [8.89, -7.19, 9.61], [0.0, -2.05, 12.25], [-1.78, -3.08, 13.47], [8.89, -7.19, 14.7], [0.0, -2.05, 17.34], [-1.78, -3.08, 18.57], [8.89, -7.19, 19.79], [0.0, -2.05, 22.44], [-1.78, -3.08, 23.66], [8.89, -7.19, 24.89], [-0.01, -2.05, 27.5], [8.86, -9.23, 28.74], [8.89, -7.18, 29.99], [7.11, -8.22, 7.17], [5.33, -9.25, 8.4], [5.33, -7.19, 9.61], [7.11, -8.21, 12.25], [5.33, -9.24, 13.47], [5.33, -7.19, 14.7], [7.11, -8.21, 17.34], [5.33, -9.24, 18.57], [5.33, -7.19, 19.79], [7.11, -8.21, 22.44], [5.33, -9.24, 23.66], [5.33, -7.19, 24.89], [7.09, -8.2, 27.56], [5.32, -9.23, 28.78], [5.33, -7.19, 30.04], [5.33, -5.14, 7.17], [3.55, -6.17, 8.4], [3.55, -4.11, 9.61], [5.33, -5.13, 12.25], [3.56, -6.16, 13.47], [3.56, -4.11, 14.7], [5.33, -5.13, 17.34], [3.56, -6.16, 18.57], [3.56, -4.11, 19.79], [5.33, -5.13, 22.44], [3.56, -6.16, 23.66], [3.56, -4.11, 24.89], [5.33, -5.13, 27.56], [3.56, -6.16, 28.78], [3.56, -4.12, 30.03], [3.55, -2.06, 7.17], [1.77, -3.09, 8.4], [1.77, -1.03, 9.61], [-1.78, -11.29, 12.25], [1.78, -3.08, 13.47], [1.78, -1.03, 14.7], [-1.78, -11.29, 17.34], [1.78, -3.08, 18.57], [1.78, -1.03, 19.79], [-1.78, -11.29, 22.44], [1.78, -3.08, 23.66], [1.78, -1.03, 24.89], [-1.76, -11.3, 27.55], [1.79, -3.09, 28.74], [1.75, -1.01, 29.89], [-3.56, -8.22, 7.17], [-0.0, -0.01, 8.4], [5.33, -13.35, 9.61], [-3.56, -8.21, 12.25], [0.0, 0.0, 13.47], [5.33, -13.35, 14.7], [-3.56, -8.21, 17.34], [0.0, 0.0, 18.57], [5.33, -13.35, 19.79], [-3.56, -8.21, 22.44], [0.0, 0.0, 23.66], [5.33, -13.35, 24.89], [-3.57, -8.21, 27.49], [5.3, -15.38, 28.72], [5.32, -13.34, 29.98], [8.89, -5.14, 7.17], [7.11, -6.17, 8.4], [7.11, -4.11, 9.61], [3.56, -14.37, 12.25], [7.11, -6.16, 13.47], [7.11, -4.11, 14.7], [3.56, -14.37, 17.34], [7.11, -6.16, 18.57], [7.11, -4.11, 19.79], [3.56, -14.37, 22.44], [7.11, -6.16, 23.66], [7.11, -4.11, 24.89], [3.52, -14.35, 27.54], [7.1, -6.15, 28.78], [1.77, -13.34, 30.04], [1.77, -11.3, 7.17], [5.33, -3.09, 8.4], [-0.0, -10.27, 9.61], [1.78, -11.29, 12.25], [5.33, -3.08, 13.47], [0.0, -10.27, 14.7], [1.78, -11.29, 17.34], [5.33, -3.08, 18.57], [0.0, -10.27, 19.79], [1.78, -11.29, 22.44], [5.33, -3.08, 23.66], [0.0, -10.27, 24.89], [1.76, -11.29, 27.57], [-0.0, -12.32, 28.79], [-0.01, -10.26, 30.03], [0.94, -10.81, 50.45], [6.03, -9.8, 50.29], [7.94, -6.49, 50.29], [2.69, -11.82, 50.19], [4.35, -8.68, 50.18], [6.13, -5.6, 50.19], [2.66, -7.56, 50.26], [4.32, -4.69, 50.26], [4.42, -12.82, 50.14], [7.58, -8.49, 49.1], [2.42, -5.5, 49.19], [9.86, -5.74, 49.17], [1.11, -8.89, 49.15], [6.33, -11.84, 49.17], [-0.64, -11.91, 49.15], [0.43, -4.36, 49.26], [5.54, -7.31, 49.09], [1.24, -0.73, 49.29], [3.21, -10.07, 49.1], [-2.31, -6.88, 49.29], [1.44, -13.15, 49.1], [-0.9, -9.75, 48.45], [9.53, -7.82, 48.28], [7.97, -10.51, 48.28], [0.84, -2.54, 48.34], [-0.95, -5.62, 48.34], [-2.76, -8.67, 48.35], [2.8, -3.4, 48.15], [0.79, -6.88, 48.15], [6.03, -13.76, 48.0], [3.42, -6.08, 47.3], [8.78, -5.29, 47.21], [5.41, -11.12, 47.21], [5.24, -7.13, 47.04], [7.07, -4.09, 47.06], [3.52, -10.24, 47.05], [0.0, -12.11, 47.03], [1.6, -9.34, 47.02], [7.04, -8.18, 46.91], [5.07, -13.2, 46.08], [-0.33, -10.07, 46.09], [7.27, -10.36, 46.09], [3.63, -4.13, 46.08], [9.05, -7.29, 46.09], [1.84, -7.24, 46.08], [-2.4, -8.88, 46.17], [2.98, -11.99, 46.04], [-1.22, -5.46, 46.16], [5.83, -5.41, 46.04], [0.55, -2.38, 46.16], [4.04, -8.5, 46.04], [1.74, -5.11, 45.22], [6.93, -12.4, 45.11], [5.3, -15.22, 45.12], [-1.84, -7.15, 45.03], [1.72, -0.99, 45.04], [-0.06, -4.08, 45.03], [0.05, -8.05, 44.93], [3.44, -2.16, 44.94], [8.78, -9.19, 44.85], [0.78, -10.73, 44.17], [6.11, -9.86, 44.08], [8.05, -6.51, 44.09], [2.61, -11.78, 43.98], [4.38, -8.69, 43.98], [6.16, -5.61, 43.99], [2.63, -7.52, 43.9], [4.26, -4.7, 43.9], [4.41, -12.81, 43.8], [7.72, -8.57, 42.93], [2.38, -5.49, 42.93], [9.88, -5.72, 42.93], [0.99, -8.8, 42.92], [6.32, -11.88, 42.93], [4.55, -2.64, 42.92], [0.28, -4.26, 42.95], [5.62, -7.34, 42.9], [1.41, -0.82, 42.95], [3.19, -10.06, 42.9], [-2.14, -6.99, 42.95], [6.75, -3.91, 42.9], [-0.92, -9.73, 42.05], [9.59, -7.78, 41.95], [7.96, -10.6, 41.95], [0.83, -2.53, 41.87], [-0.95, -5.61, 41.88], [-2.73, -8.7, 41.87], [2.71, -3.43, 41.77], [0.78, -6.78, 41.77], [6.11, -13.81, 41.68], [3.44, -6.11, 41.0], [8.78, -5.24, 40.92], [5.38, -11.13, 40.92], [5.27, -7.16, 40.82], [7.05, -4.07, 40.82], [3.5, -10.23, 40.82], [-0.04, -12.14, 40.74], [1.59, -9.32, 40.74], [7.08, -8.19, 40.64], [5.05, -13.19, 39.76], [-0.28, -10.11, 39.76], [7.21, -10.34, 39.77], [3.66, -4.18, 39.76], [8.99, -7.26, 39.77], [1.88, -7.26, 39.76], [-2.38, -8.88, 39.79], [2.95, -11.96, 39.74], [-1.25, -5.44, 39.79], [5.86, -5.45, 39.74], [0.52, -2.37, 39.79], [4.08, -8.52, 39.74], [1.74, -5.11, 38.89], [6.93, -12.4, 38.79], [5.3, -15.22, 38.79], [-1.84, -7.15, 38.71], [1.72, -0.99, 38.71], [-0.06, -4.08, 38.71], [0.05, -8.05, 38.61], [3.44, -2.16, 38.61], [8.78, -9.19, 38.52], [0.78, -10.73, 37.84], [6.11, -9.86, 37.76], [8.05, -6.51, 37.76], [2.61, -11.78, 37.66], [4.38, -8.69, 37.65], [6.16, -5.61, 37.66], [2.64, -7.52, 37.61], [4.27, -4.69, 37.61], [4.41, -12.81, 37.5], [7.67, -8.53, 36.61], [2.42, -5.51, 36.62], [9.84, -5.69, 36.62], [1.05, -8.83, 36.61], [6.29, -11.83, 36.62], [4.61, -2.66, 36.61], [0.32, -4.3, 36.65], [5.6, -7.34, 36.53], [1.38, -0.8, 36.65], [3.22, -10.07, 36.53], [-2.18, -6.95, 36.65], [6.77, -3.92, 36.53], [-0.95, -9.72, 35.77], [9.61, -7.81, 35.67], [8.0, -10.58, 35.67], [0.86, -2.55, 35.64], [-0.92, -5.64, 35.64], [-2.76, -8.68, 35.64], [2.75, -3.44, 35.48], [0.79, -6.83, 35.49], [6.08, -13.78, 35.4], [3.4, -6.07, 34.72], [8.77, -5.33, 34.59], [5.44, -11.09, 34.59], [5.25, -7.14, 34.33], [7.05, -4.08, 34.34], [3.5, -10.23, 34.34], [-0.02, -12.06, 34.44], [1.54, -9.36, 34.44], [7.08, -8.2, 34.28], [5.08, -13.2, 33.51], [-0.39, -10.05, 33.59], [7.33, -10.36, 33.56], [3.68, -4.15, 33.52], [9.08, -7.33, 33.56], [1.87, -7.28, 33.52], [-2.45, -8.86, 33.59], [3.09, -12.05, 33.39], [-1.22, -5.46, 33.58], [5.7, -5.34, 33.35], [0.56, -2.38, 33.59], [3.92, -8.43, 33.36], [1.79, -5.14, 32.61], [6.96, -12.37, 32.53], [5.31, -15.25, 32.53], [-1.86, -7.14, 32.53], [1.69, -0.98, 32.53], [0.02, -4.12, 32.55], [-0.01, -8.06, 32.44], [3.41, -2.12, 32.44], [8.89, -9.24, 32.35]], "largest_force_eV_per_A": 0.078}, "run_times": ["structure search with the learned potential PET-MAD and D3 (360 atoms): 1,189 s on 16 vCPUs (AMD EPYC).", "r²SCAN+rVV10 potentials and edges of a bulk crystal in our DFT code, 2 runs (3 to 30 atoms): 4 to 14 s each on 16 vCPUs (AMD EPYC, Intel Xeon).", "HSE06 band edges of a bulk crystal in our DFT code (3 atoms): 6 s on 16 vCPUs (Intel Xeon).", "HSE06 band edges of a bulk crystal in our DFT code (30 atoms): 16 s on 60 vCPUs (AMD EPYC).", "r²SCAN+rVV10 relaxation of a slab in our DFT code, 3 runs (180 to 360 atoms): 55 to 2,352 s each on 16 vCPUs (AMD EPYC).", "r²SCAN+rVV10 single point of a slab in our DFT code, 3 runs (180 to 360 atoms): 70 to 714 s each on 16 vCPUs (AMD EPYC)."]}